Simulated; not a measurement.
{"material": "amorphous Si₇₈Al₁₇Ta₅ oxide", "family": "silicate, aluminate and oxynitride glasses", "design": {"Al": 17, "Mg": 0, "Sr": 0, "La": 0, "Y": 0, "Sc": 0, "Ta": 5, "Ti": 0, "nitrogen": 0}, "nominal_atomic_percent": {"Si": 26.53, "Al": 5.78, "Ta": 1.7, "O": 65.99}, "method": "One small cell of this glass, which a learned potential quenched from the melt. r²SCAN in the DFT code relaxed the atoms without spin, in a cell whose volume the potential had set, and HSE06 was run on the result. A gap lies between a cell's highest filled and lowest empty levels at Γ, so tail and defect states count. The formation energy is from the elements' crystals and O₂ and N₂ molecules, with no correction. The quench is many orders of magnitude faster than any real melt's, and the glass has no hydrogen or pores, so a deposited film may be denser or lighter. This composition may crystallise or unmix when it is really melted.", "check_against_measurements": "None of these values has been checked against measurements.", "atoms_in_the_cell": {"Al": 5, "O": 52, "Si": 21, "Ta": 1}, "shows_crystalline_order": false, "formation_energy_ev_per_atom": -2.959, "r2scan_gap_ev": 4.98, "hse06_gap_ev": 6.101, "relaxation": {"converged": true, "steps": 6, "energy_change_ev": -0.087, "largest_force_left_ev_per_angstrom": 0.037}, "structure_from_the_learned_potential": {"cubic_cell_side_angstrom": 10.574, "positions_angstrom": {"Al": [[2.772, 9.625, 3.989], [5.022, 8.211, 3.802], [6.668, 1.403, 4.399], [0.137, 7.626, 3.149], [5.058, 3.456, 2.669]], "O": [[7.62, 2.648, 9.944], [0.374, 7.311, 1.495], [10.555, 0.953, 2.964], [7.644, 9.251, 1.254], [7.54, 0.478, 3.224], [0.805, 7.102, 6.805], [1.109, 9.126, 3.644], [2.508, 0.563, 4.674], [2.736, 7.959, 0.607], [0.943, 7.58, 9.395], [2.831, 6.0, 5.413], [7.123, 8.337, 9.385], [4.996, 1.259, 4.742], [4.188, 2.195, 1.879], [10.185, 10.484, 5.426], [2.314, 2.714, 10.562], [7.515, 1.299, 5.883], [3.853, 9.133, 2.66], [10.286, 3.575, 10.026], [7.804, 5.331, 2.853], [0.405, 6.423, 4.348], [3.909, 8.812, 5.157], [6.65, 8.663, 3.669], [7.665, 9.404, 7.021], [9.202, 3.163, 3.519], [8.467, 4.462, 8.232], [2.838, 8.446, 7.667], [8.214, 4.995, 0.277], [1.592, 5.354, 0.233], [3.041, 2.65, 6.153], [5.152, 8.982, 0.383], [0.749, 1.796, 6.861], [7.884, 4.486, 5.413], [6.613, 6.899, 1.008], [4.077, 4.133, 3.91], [6.004, 3.536, 8.072], [9.19, 0.742, 7.789], [7.214, 6.724, 7.325], [4.86, 6.553, 3.858], [4.854, 1.99, 9.93], [5.313, 8.504, 7.399], [0.651, 3.361, 1.866], [3.879, 0.192, 6.88], [3.2, 0.159, 0.545], [0.969, 4.487, 6.326], [5.285, 5.2, 6.098], [9.322, 9.065, 3.3], [5.798, 4.44, 1.429], [6.585, 0.905, 8.329], [6.626, 3.037, 3.613], [0.608, 9.674, 7.695], [1.049, 2.84, 4.401]], "Si": [[7.916, 4.055, 3.842], [10.522, 0.393, 6.963], [1.443, 2.97, 5.956], [10.418, 10.225, 3.878], [3.63, 1.793, 0.44], [3.662, 1.239, 5.611], [1.405, 7.01, 0.289], [6.234, 2.287, 9.116], [1.092, 3.772, 0.349], [3.986, 9.157, 6.815], [4.248, 5.427, 4.827], [3.685, 9.23, 0.97], [6.646, 8.357, 0.34], [0.091, 2.601, 3.156], [6.853, 8.243, 7.793], [1.232, 5.983, 5.688], [1.253, 8.189, 7.919], [7.692, 0.463, 7.228], [7.072, 5.392, 1.366], [8.689, 3.894, 9.746], [7.712, 9.522, 2.85]], "Ta": [[6.961, 4.87, 7.016]]}}, "structure_relaxed_by_dft": {"cubic_cell_side_angstrom": 10.574, "positions_angstrom": {"Al": [[2.759, 9.632, 3.995], [5.015, 8.211, 3.809], [6.659, 1.399, 4.41], [0.134, 7.619, 3.145], [5.047, 3.455, 2.665]], "O": [[7.606, 2.686, 9.956], [0.349, 7.325, 1.481], [10.562, 0.95, 2.929], [7.653, 9.266, 1.25], [7.584, 0.493, 3.241], [0.813, 7.099, 6.793], [1.093, 9.126, 3.653], [2.474, 0.557, 4.698], [2.709, 7.983, 0.597], [0.932, 7.59, 9.376], [2.856, 6.016, 5.421], [7.095, 8.298, 9.403], [4.968, 1.225, 4.683], [4.175, 2.19, 1.875], [10.155, 10.524, 5.408], [2.326, 2.738, 10.55], [7.451, 1.258, 5.917], [3.828, 9.141, 2.662], [10.288, 3.58, 10.022], [7.798, 5.331, 2.906], [0.438, 6.412, 4.335], [3.896, 8.821, 5.157], [6.632, 8.691, 3.654], [7.673, 9.389, 7.067], [9.193, 3.139, 3.492], [8.429, 4.52, 8.29], [2.832, 8.452, 7.671], [8.258, 4.994, 0.347], [1.573, 5.373, 0.224], [3.053, 2.66, 6.113], [5.158, 8.958, 0.428], [0.773, 1.794, 6.86], [7.957, 4.431, 5.445], [6.641, 6.893, 1.063], [4.042, 4.139, 3.882], [6.044, 3.472, 7.996], [9.194, 0.766, 7.776], [7.173, 6.722, 7.322], [4.857, 6.554, 3.836], [4.863, 2.023, 9.923], [5.305, 8.52, 7.405], [0.669, 3.367, 1.862], [3.894, 0.208, 6.869], [3.22, 0.165, 0.52], [0.992, 4.484, 6.317], [5.332, 5.15, 6.025], [9.319, 9.066, 3.302], [5.816, 4.426, 1.437], [6.607, 0.867, 8.389], [6.613, 3.045, 3.649], [0.601, 9.668, 7.644], [1.039, 2.835, 4.396]], "Si": [[7.918, 4.036, 3.864], [10.522, 0.408, 6.948], [1.453, 2.965, 5.947], [10.411, 10.238, 3.871], [3.641, 1.809, 0.424], [3.657, 1.239, 5.591], [1.383, 7.025, 0.274], [6.25, 2.284, 9.112], [1.089, 3.78, 0.339], [3.982, 9.17, 6.82], [4.257, 5.419, 4.808], [3.676, 9.236, 0.964], [6.651, 8.336, 0.368], [0.093, 2.596, 3.142], [6.836, 8.226, 7.809], [1.258, 5.981, 5.687], [1.251, 8.194, 7.898], [7.69, 0.446, 7.262], [7.088, 5.378, 1.407], [8.689, 3.918, 9.778], [7.71, 9.54, 2.845]], "Ta": [[6.97, 4.849, 7.007]]}}, "run_times": ["a learned potential's quench at 7 K/ps in LAMMPS, 4 melts to a run, 4 runs (400 atoms): 3,876 to 3,936 s each on 4 vCPUs (AMD EPYC).", "a learned potential's quench of 6 small cells in LAMMPS (79 atoms): 328 s on 4 vCPUs (AMD EPYC).", "r²SCAN relaxation, 6 runs (79 to 80 atoms): 21 to 51 s each on 16 vCPUs (AMD EPYC).", "r²SCAN single point, 6 runs (79 to 80 atoms): 8 to 11 s each on 16 vCPUs (AMD EPYC).", "HSE06 single point, 6 runs (79 to 80 atoms): 18 to 23 s each on 16 vCPUs (AMD EPYC, Intel Xeon)."]}